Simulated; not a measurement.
{"film": "amorphous In–Ga–Zn oxide (In:Ga:Zn = 2:3:1)", "defect": "an added O₂ molecule", "method": "Plane-wave PAW DFT in our DFT code, at the one k-point (¼, ¼, ¼) and at the film's own fixed lattice. r²SCAN found the structures, with the middle of a smooth cutoff at 330 eV in the searches and then at 540 eV. HSE06, DD-PBE0 and HISS are single points at those structures, at 510 eV. DD-PBE0 has 1/ε∞ = 0.282 of exact exchange, by the film's calculated ε∞, and HISS is a double range-separated hybrid. An even number of electrons was relaxed without spin, and then tested for a lower magnetic state in r²SCAN, but not in the hybrids. \"HSE06, relaxed\" is no single point, but has each structure converged again in HSE06. At each charge DFT relaxed starting structures about the site. Where a first round of those gave a form of the wanted sort, with an even number of electrons, a learned potential proposed more. The lowest form of that sort was taken, which needn't be the lowest in the cell. Where hops were searched, it then settled, step by step, into any lower minimum that it reaches with its charge kept, either over less than 0.2 eV or, if that minimum is no hop away, by a way no higher than its lowest hop. The film wasn't annealed about it. The two added O stay bonded: as a molecule at 0, a superoxide at −1 and a peroxide at −2. Unlike other even forms, the molecule was relaxed with spin, as a triplet, and has to keep at least 1.4 of its spin of 2 on its own atoms. Two separate added O may lie lower, and so may the charge −4, as two oxide ions. The first starts lay within about 3.5 Å of the chosen O, and were followed wherever they relaxed to. No dispersion correction was added, which would lower a molecule's energy in the film. Its turning and rattling are treated as harmonic vibrations, which is crude in a wide void. A hop moves the defect by over 1.5 Å, or changes which anions are bonded to each other. It keeps its charge all the way, and in r²SCAN has a barrier back of at least 0.15 eV. Ways on which the charge leaves for a band weren't aimed at, and don't count. A hop may only cross the void that it's in, and leaving that can take several times as much, so the lowest doesn't show how mobile it is. It starts beside its cell's widest void, so the barriers to leaving that are probably higher than those between narrower places. Only the triplet's moves to other voids were aimed at, and at most sites only to those in which the molecule has at least 1.6 of its spin. That shuts out narrow voids, and any where it shares its spin with the film's O. A way counts if it keeps 1.4 at every minimum, though it may have less at a saddle. Splitting, or bonding to the film's O as a singlet, may be easier. A hop's barrier is r²SCAN's highest saddle over the start, with no zero-point energy or correction for images. Where it has several, those within 0.1 eV of that one were tested too, and some lower ones, as where its prefactor is large. Its rate adds the waiting time over any of them that lengthens the wait by a quarter or more in some method. An untested one may still be the slowest. A rate is along that one way, and counts no time in any minimum but the start. A hop's end may fall further. A single hop may be undone, so these aren't the activation energies of diffusion. Rates are from harmonic transition-state theory with quantum modes and no thermal expansion, times Skodje and Truhlar's tunnelling factor for a parabolic barrier. A prefactor is one saddle's rate divided by exp(−barrier/kT), so it includes the zero-point energy, which the barrier leaves out. Every method's rate has r²SCAN's prefactor, in which any other mode within 15 cm⁻¹ of zero counts as 15. A hop is a site's lowest of its sort in r²SCAN, even where the defect would sooner ionise. A site has no value where none of that sort was converged, and may have none where its search suggests a lower one, so those that have one needn't be typical. Nor has it one in a method in which the hop is shallow, with a filled level at its start or a counted saddle over the conduction edge or within 0.3 eV of it. Of a site's hops that end with the same sort of bonds among anions, only the lowest counts, and none does where a lower way was left unjoined. Two sites that lead to one form and hop count once. Each quantity is over the sites that have it in all the methods shown, if there are at least four, and a method that lacks over a fifth of its sites isn't shown. Any groups are by the metals about the defect's anion at the start.", "film's_making": "The film is modelled by 8 cubic, periodic and stoichiometric cells of 174 atoms, with no surface and no hydrogen of their own. A learned potential cooled each from a melt, at 10 K/ps from 1,900 to 700 K, at no pressure. r²SCAN relaxed the cells to zero pressure, though a cube keeps a shear stress of about 1 GPa, and aged them: it put a vacancy (neutral, and +2) or a proton at each O, or a hydride beside each metal atom, relaxed, undid that and relaxed again, and kept any form that was over 0.04 eV lower with no O–O or metal–metal bond. A wider search can still find lower ones. A sputtered or ALD film isn't made so, and its structure may differ.", "known_errors": {"hops": "At 14 sites of seven such defects in two compositions, r²SCAN's search was repeated with about twice the starts and paths. Two, of F and Cl in an O's place, found lower starts and hadn't ended. Of the others' 14 lowest barriers, eight stayed within 0.05 eV, and six fell, by 3 to 23%, so a lower hop is often missed. Converged again in cells four times as large, in r²SCAN at the lower cutoff, 13 barriers moved by 0.06 eV (root mean square; 4% of their mean), and one of them by about 20%. Another, which moves 26 atoms, didn't converge there. At the same structures, 94 r²SCAN barriers, none of them O₂'s, differed in VASP by 0.05 eV (root mean square; 4% of their mean), and the oxide ion's by 9%. Against the RPA at the same structures, 131 barriers of F, Cl, N₂ and the oxide ion differed by 8% in r²SCAN, 4% in HSE06, 5% in DD-PBE0 and 14% in HISS (root mean squares, over their mean of 1.3 eV). These defects' prefactors weren't tested, and nor was the harmonic approximation."}, "lab_check": {"hops": "We know of no measured barrier or rate that is surely this defect's, so these values are unchecked."}, "density_g/cm³": 5.81, "sites": "8 in 8 cells, each an O that was chosen beside its cell's widest void", "sites_at_which_a_hop_was_found,_by_charge": {"0": 3}}